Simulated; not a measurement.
{"material": "P4₂/mnm TaO₂(100) on C2/c Ba₂ZnO₃(010)", "family": "metals on semiconductors and insulators", "design": {"substrate": "Ba2ZnO3", "film": "TaO2", "fit": 1}, "method": "One abrupt interface between two stoichiometric slabs in vacuum, at 0 K, with the film strained to the substrate. Indices are on the axes of each space group's standard setting. Each crystal was relaxed beforehand in r²SCAN+rVV10 in VASP. The learned potential PET-MAD ranked its faces and endings, and with D3 chose the arrangement, and but for magnetic metals and some other magnets set the film's thinning and inner displacements and each slab's far face, which DFT holds as they are. r²SCAN+rVV10 in our DFT code (PAW, 480 eV, dipole correction) relaxed up to 6 Å on each side of the interface, and the same atoms of each slab alone, for up to three pairs of endings. The values are those of the pair with the highest work of separation less the cost of its two cuts, which is the potential's less what the bare slabs gain in DFT. Band edges are those of the unstrained bulk crystals in HSE06, plus any spin–orbit shift from r²SCAN in VASP, lined up by the atoms' potentials in each slab's middle, and followed to the interface along any field there.", "check_against_measurements": {"summary": "The barriers were compared with published measurements on 249 pairs, whatever face was measured and with a pair's two barriers related by its measured gap, and were 0.45 eV off for electrons and 0.53 for holes (root mean square), with the largest misses on wide gaps. Their differences between two substrates under one metal beat predicting none, though for electrons only narrowly without the gaps of over 5 eV, but those between two metals on one substrate didn't: they were 0.44 eV off against 0.38, though 70% of those measured at 0.2 eV or more had the right sign. The works were compared with those of 62 pairs, mostly from liquid drops on ceramics or glass and then raised by 28% (the median by which the solid metals' calculated surface energies exceed their liquids' measured surface tensions), and were 0.76 J/m² too high on average, most of all on nitrides, SiC and diamond, and their differences were worse than predicting none (1.04 against 0.54 J/m²). The dipole is unchecked. Where two metals' barriers were calculated to differ by 0.65 eV or more, the measured difference was typically a third of that, so a ranking of metals is the calculation's, and may not hold in real contacts. The 25 electron barriers that were calculated at 0.6 eV or less, with 1.5 eV or more for holes, were 0.5 eV too low on average. About a fifth of the library was added after this comparison: most of its magnets, ordered alloys and semimetals, every crystal of over 24 atoms, and those with Pr, Nd or a noble gas. Eleven electron barriers with those metals, seven of them Cr's, were then 0.77 eV off, or 0.43 without Cr on BN, which was 2.2 eV too low. Three more were stopped unfinished.", "properties": {"electron barrier": {"bar": "missed, with an error in a change of substrate of 0.63 eV, against a bar of 0.40 and 1.31 for predicting no change", "least_change_taken_as_resolved": "0.65 eV"}, "hole barrier": {"bar": "missed, with an error in a change of substrate of 0.80 eV, against a bar of 0.40 and 1.71 for predicting no change", "least_change_taken_as_resolved": "0.8 eV"}}, "failed": {"a barrier's change between two metals on one substrate": "an error of 0.44 eV, against a bar of 0.40 and 0.38 for predicting no change", "work of separation": "an error in a change of 1.04 J/m², against a bar of 0.45 and 0.54 for predicting no change"}}, "known_limit": "Against measurements of liquid metals on crystals with a gap, this method's works of separation did worse than predicting no change. They are those of ideal, clean faces, and can be many times the measured ones, above all on diamond, SiC and nitrides. Our DFT code often warns that a k-mesh, which is shifted off Γ, lacks the crystal's symmetry. For 107 bulk crystals with that warning, the HSE06 gaps were within 0.1 eV of VASP's. Its effect on the slabs is untested.", "warnings": ["Nothing tests how far the two crystals would react in time, or whether this interface could be grown. Other faces, endings or oxygen contents can give very different values."], "caution": "Some of these results are doubtful; see the notes after them.", "substrate": {"formula": "Ba2ZnO3", "space_group": "C2/c", "lattice_lengths_A": [5.803, 11.328, 12.557], "face": "(010)", "cells_in_the_ending": 1, "outer_planes_before_relaxing": "Ba₂, O₂ at 0.4 Å, Ba₂O₃ at 1.2 Å, Zn₄O₂ at 2.3 Å", "on_the_relaxed_bare_face": "each element's outermost atom lies at a depth of 0.0 Å for Ba, 0.3 Å for O and 2.2 Å for Zn", "hse06_gap_eV": 4.47, "r2scan_rvv10_gap_without_spin_orbit_coupling_eV": 3.44, "spin_orbit_coupling_included": true, "bare_ionisation_energy_eV": 3.56, "bare_electron_affinity_eV": -0.91}, "film": {"formula": "TaO2", "space_group": "P4_2/mnm", "lattice_lengths_A": [4.948, 4.948, 2.853], "face": "(100)", "cells_in_the_ending": 1, "outer_planes_before_relaxing": "O, Ta at 1.1 Å, O at 2.1 Å, O at 2.5 Å", "on_the_relaxed_bare_face": "each element's outermost atom lies at a depth of 0.0 Å for O and 1.4 Å for Ta", "note": "The lattice lengths are the unstrained crystal's, and the bare levels the strained film's.", "bare_work_function_eV": 4.8}, "fit": "5 cells of TaO₂(100) on 1 of Ba₂ZnO₃(010), with [01-1] along [100], in 72.7 Å² and 171 atoms; the film is strained by +4.3% and −1.2% in the plane and −2.4% along its normal", "values": {"electron_barrier_eV": 3.65, "hole_barrier_eV": 0.82, "work_of_separation_J_per_m2": 0.45, "shortest_distance_across_A": 2.79, "interface_dipole_eV": 2.05}, "standard_errors": {}, "definitions": {"electron_barrier_eV": "The substrate's conduction edge less the Fermi level.", "hole_barrier_eV": "The Fermi level less the substrate's valence edge.", "work_of_separation_J_per_m2": "The energy to part the interface into two relaxed slabs, with the film still strained.", "shortest_distance_across_A": "The shortest distance between an atom of the substrate and one of the film.", "interface_dipole_eV": "How far joining raises the film's levels against the substrate's, from where a common vacuum level puts them."}, "search": ["the learned potential PET-MAD, with D3's dispersion, relaxed 32 placings, and has a work of separation of 0.54 J/m² for this one", "Ba₂ZnO₃ ends, before relaxing and in one cell of its face, in Ba₂, O₂ at 0.4 Å, Ba₂O₃ at 1.2 Å, Zn₄O₂ at 2.3 Å", "TaO₂ ends, before relaxing and in one cell of its face, in O, Ta at 1.1 Å, O at 2.1 Å, O at 2.5 Å"], "other_endings": [], "bonding": "shortest distance across 2.79 Å (O–Ba, the film's atom first); contacts within 1.17 times their covalent radii and 0.7 Å of both atoms' shortest: O–Ba 5.5 per nm² at 2.79–3.09 Å", "structure": {"cell_A": [[5.803, 0.0, 0.0], [0.759, 12.534, 0.0], [0.0, 0.0, 50.4]], "symbols": "Ba Ba O O Ba Ba O O O O Zn Zn Zn Zn O O O O Ba Ba O O Ba Ba Ba Ba O O Ba Ba O O O O Zn Zn Zn Zn O O O O Ba Ba O O Ba Ba Ba Ba O O Ba Ba O O O O Zn Zn Zn Zn O O O O Ba Ba O O Ba Ba Ba Ba O O Ba Ba O O O O Zn Zn Zn Zn O O O O Ba Ba O O Ba Ba O Ta O O Ta O O Ta O O Ta O O Ta O O Ta O O Ta O O Ta O O Ta O O Ta O O Ta O O Ta O O Ta O O Ta O O Ta O O Ta O O Ta O O Ta O O Ta O O Ta O O Ta O O Ta O O Ta O O Ta O O Ta O", "substrate_atoms": 96, "positions_from_the_learned_potential_A": [[4.8, 8.13, 7.25], [2.13, 10.67, 7.25], [5.46, 10.81, 7.57], [1.47, 7.99, 7.57], [4.39, 0.98, 8.2], [1.78, 5.28, 8.21], [4.56, 5.95, 8.41], [1.62, 0.32, 8.41], [5.99, 3.13, 8.65], [3.47, 9.4, 9.37], [5.12, 10.5, 9.47], [1.83, 8.3, 9.47], [1.49, 1.99, 9.46], [4.68, 4.27, 9.46], [3.09, 3.13, 9.49], [0.57, 9.4, 10.58], [1.91, 6.65, 10.52], [5.03, 12.15, 10.52], [2.2, 11.62, 10.71], [4.74, 7.18, 10.71], [1.23, 1.63, 11.44], [4.94, 4.63, 11.44], [1.79, 4.32, 11.76], [4.4, 1.94, 11.76], [1.84, 8.18, 12.83], [5.1, 10.62, 12.83], [2.5, 10.87, 13.22], [4.44, 7.93, 13.22], [1.46, 0.94, 13.98], [4.72, 5.32, 13.98], [1.68, 5.84, 14.04], [4.51, 0.43, 14.04], [3.09, 3.13, 14.08], [0.57, 9.4, 15.12], [2.21, 10.49, 15.13], [4.73, 8.31, 15.13], [4.35, 2.05, 15.18], [1.83, 4.22, 15.18], [5.99, 3.13, 15.19], [3.47, 9.4, 16.23], [4.89, 6.7, 16.27], [2.06, 12.1, 16.27], [5.1, 11.59, 16.33], [1.84, 7.21, 16.33], [4.06, 1.67, 17.09], [2.12, 4.6, 17.09], [4.72, 4.35, 17.48], [1.46, 1.91, 17.48], [4.74, 8.18, 18.49], [2.2, 10.62, 18.49], [5.4, 10.87, 18.88], [1.54, 7.93, 18.88], [4.36, 0.94, 19.64], [1.82, 5.32, 19.64], [4.58, 5.84, 19.7], [1.61, 0.43, 19.7], [5.99, 3.13, 19.74], [3.47, 9.4, 20.79], [5.11, 10.49, 20.8], [1.83, 8.31, 20.8], [1.45, 2.05, 20.84], [4.73, 4.22, 20.84], [3.09, 3.13, 20.85], [0.57, 9.4, 21.89], [1.98, 6.7, 21.94], [4.96, 12.1, 21.94], [2.2, 11.59, 21.99], [4.74, 7.21, 21.99], [1.16, 1.67, 22.76], [5.02, 4.6, 22.76], [1.82, 4.35, 23.14], [4.36, 1.91, 23.14], [1.87, 8.19, 24.3], [5.07, 10.59, 24.24], [2.39, 10.89, 24.51], [4.53, 7.89, 24.5], [1.46, 0.92, 25.31], [4.71, 5.35, 25.29], [1.76, 5.86, 25.42], [4.43, 0.36, 25.37], [3.09, 3.13, 25.32], [6.31, 9.45, 26.5], [2.12, 10.55, 26.51], [4.76, 8.25, 26.5], [4.36, 2.01, 26.41], [1.82, 4.2, 26.47], [5.99, 3.11, 26.46], [3.4, 9.35, 27.27], [4.94, 6.61, 27.53], [2.05, 12.2, 27.55], [5.01, 11.53, 27.84], [1.81, 7.23, 27.92], [3.97, 1.64, 28.25], [2.15, 4.48, 28.36], [4.67, 4.35, 28.68], [1.62, 1.79, 28.87], [3.1, 10.04, 43.15], [2.18, 8.92, 41.86], [6.24, 8.25, 41.06], [3.46, 8.17, 40.67], [5.06, 8.92, 39.52], [5.4, 7.13, 38.51], [3.77, 9.66, 38.23], [2.17, 8.91, 37.12], [0.57, 8.17, 36.02], [3.45, 8.2, 35.76], [5.11, 8.9, 34.67], [5.41, 7.13, 33.55], [3.86, 9.61, 33.17], [2.17, 8.84, 32.3], [1.49, 7.64, 30.92], [3.66, 0.01, 43.15], [3.49, 11.43, 41.86], [1.75, 10.75, 41.06], [4.77, 10.68, 40.67], [6.37, 11.43, 39.52], [0.91, 9.64, 38.51], [5.08, 12.17, 38.23], [3.49, 11.42, 37.12], [1.88, 10.68, 36.02], [4.74, 10.68, 35.75], [6.35, 11.3, 34.72], [0.91, 9.63, 33.53], [5.22, 12.05, 33.16], [3.42, 11.49, 32.43], [2.37, 10.43, 31.18], [4.97, 2.52, 43.15], [4.04, 1.4, 41.86], [2.31, 0.73, 41.06], [5.33, 0.65, 40.67], [1.12, 1.4, 39.52], [2.22, 12.15, 38.51], [5.63, 2.14, 38.23], [4.04, 1.39, 37.12], [2.45, 0.64, 36.02], [5.34, 0.61, 35.68], [1.21, 1.46, 34.73], [2.13, 12.18, 33.65], [5.83, 2.05, 33.17], [4.09, 1.36, 32.39], [3.06, 0.29, 31.06], [0.48, 5.02, 43.15], [5.36, 3.91, 41.86], [3.62, 3.23, 41.06], [0.84, 3.16, 40.67], [2.43, 3.91, 39.52], [2.78, 2.12, 38.51], [1.14, 4.65, 38.23], [5.35, 3.9, 37.12], [3.75, 3.15, 36.03], [0.8, 3.15, 35.8], [2.41, 3.79, 34.74], [2.81, 2.11, 33.57], [1.27, 4.59, 33.22], [5.29, 3.9, 32.53], [4.44, 2.85, 31.12], [1.79, 7.53, 43.15], [0.87, 6.41, 41.86], [4.93, 5.74, 41.06], [2.15, 5.66, 40.67], [3.74, 6.42, 39.52], [4.09, 4.63, 38.51], [2.46, 7.16, 38.23], [0.86, 6.41, 37.12], [5.07, 5.66, 36.01], [2.21, 5.68, 35.7], [3.83, 6.51, 34.74], [4.02, 4.68, 33.69], [2.65, 7.06, 33.18], [0.92, 6.42, 32.35], [5.54, 5.32, 31.2]], "relaxed_positions_A": [[4.8, 8.13, 7.25], [2.13, 10.67, 7.25], [5.46, 10.81, 7.57], [1.47, 7.99, 7.57], [4.39, 0.98, 8.2], [1.78, 5.28, 8.21], [4.56, 5.95, 8.41], [1.62, 0.32, 8.41], [5.99, 3.13, 8.65], [3.47, 9.4, 9.37], [5.12, 10.5, 9.47], [1.83, 8.3, 9.47], [1.49, 1.99, 9.46], [4.68, 4.27, 9.46], [3.09, 3.13, 9.49], [0.57, 9.4, 10.58], [1.91, 6.65, 10.52], [5.03, 12.15, 10.52], [2.2, 11.62, 10.71], [4.74, 7.18, 10.71], [1.23, 1.63, 11.44], [4.94, 4.63, 11.44], [1.79, 4.32, 11.76], [4.4, 1.94, 11.76], [1.84, 8.18, 12.83], [5.1, 10.62, 12.83], [2.5, 10.87, 13.22], [4.44, 7.93, 13.22], [1.46, 0.94, 13.98], [4.72, 5.32, 13.98], [1.68, 5.84, 14.04], [4.51, 0.43, 14.04], [3.09, 3.13, 14.08], [0.57, 9.4, 15.12], [2.21, 10.49, 15.13], [4.73, 8.31, 15.13], [4.35, 2.05, 15.18], [1.83, 4.22, 15.18], [5.99, 3.13, 15.19], [3.47, 9.4, 16.23], [4.89, 6.7, 16.27], [2.06, 12.1, 16.27], [5.1, 11.59, 16.33], [1.84, 7.21, 16.33], [4.06, 1.67, 17.09], [2.12, 4.6, 17.09], [4.72, 4.35, 17.48], [1.46, 1.91, 17.48], [4.74, 8.18, 18.49], [2.2, 10.62, 18.49], [5.4, 10.87, 18.88], [1.54, 7.93, 18.88], [4.36, 0.94, 19.64], [1.82, 5.32, 19.64], [4.58, 5.84, 19.7], [1.61, 0.43, 19.7], [5.99, 3.13, 19.74], [3.47, 9.4, 20.79], [5.11, 10.49, 20.8], [1.83, 8.31, 20.8], [1.45, 2.05, 20.84], [4.73, 4.22, 20.84], [3.09, 3.13, 20.85], [0.57, 9.4, 21.89], [1.98, 6.7, 21.94], [4.96, 12.1, 21.94], [2.2, 11.59, 21.99], [4.74, 7.21, 21.99], [1.16, 1.67, 22.76], [5.02, 4.6, 22.76], [1.82, 4.35, 23.14], [4.36, 1.91, 23.14], [1.86, 8.18, 24.24], [5.07, 10.59, 24.19], [2.39, 10.89, 24.54], [4.53, 7.9, 24.53], [1.45, 0.93, 25.29], [4.72, 5.34, 25.28], [1.74, 5.87, 25.47], [4.41, 0.36, 25.41], [3.09, 3.15, 25.36], [6.34, 9.41, 26.46], [2.12, 10.54, 26.5], [4.75, 8.26, 26.49], [4.33, 2.03, 26.45], [1.82, 4.21, 26.51], [5.99, 3.1, 26.55], [3.43, 9.39, 27.3], [4.87, 6.64, 27.54], [1.98, 12.18, 27.56], [5.04, 11.61, 27.76], [1.81, 7.2, 27.88], [3.93, 1.65, 28.3], [2.1, 4.5, 28.43], [4.64, 4.38, 28.7], [1.53, 1.84, 28.81], [3.15, 10.03, 43.11], [2.23, 8.92, 41.82], [6.29, 8.24, 41.01], [3.51, 8.16, 40.63], [5.1, 8.92, 39.48], [5.45, 7.13, 38.47], [3.81, 9.66, 38.19], [2.22, 8.91, 37.08], [0.63, 8.16, 35.99], [3.51, 8.21, 35.72], [5.16, 8.93, 34.6], [5.46, 7.13, 33.51], [3.9, 9.63, 33.06], [2.21, 8.75, 32.22], [1.63, 7.55, 30.8], [3.7, 0.01, 43.11], [3.54, 11.42, 41.82], [1.8, 10.75, 41.01], [4.82, 10.67, 40.63], [6.42, 11.42, 39.48], [0.96, 9.64, 38.47], [5.13, 12.17, 38.19], [3.53, 11.41, 37.08], [1.9, 10.67, 36.0], [4.76, 10.69, 35.7], [6.36, 11.28, 34.66], [0.99, 9.61, 33.45], [5.2, 12.09, 33.07], [3.39, 11.5, 32.35], [2.37, 10.46, 31.18], [5.01, 2.51, 43.11], [4.09, 1.4, 41.82], [2.35, 0.72, 41.01], [5.37, 0.64, 40.63], [1.17, 1.4, 39.48], [2.27, 12.14, 38.47], [5.68, 2.14, 38.19], [4.09, 1.39, 37.08], [2.48, 0.61, 36.01], [5.37, 0.6, 35.65], [1.27, 1.45, 34.72], [2.18, 12.14, 33.64], [5.92, 1.99, 33.19], [4.23, 1.51, 32.29], [2.87, 0.47, 31.23], [0.52, 5.02, 43.11], [5.4, 3.9, 41.82], [3.66, 3.23, 41.01], [0.88, 3.15, 40.63], [2.48, 3.9, 39.48], [2.82, 2.12, 38.47], [1.19, 4.65, 38.19], [5.4, 3.89, 37.08], [3.8, 3.17, 36.0], [0.85, 3.16, 35.75], [2.46, 3.79, 34.69], [2.86, 2.11, 33.53], [1.35, 4.6, 33.16], [5.35, 3.91, 32.49], [4.85, 2.75, 30.95], [1.84, 7.53, 43.11], [0.91, 6.41, 41.82], [4.98, 5.74, 41.01], [2.2, 5.66, 40.63], [3.79, 6.41, 39.48], [4.14, 4.62, 38.47], [2.5, 7.15, 38.19], [0.91, 6.4, 37.08], [5.13, 5.65, 35.97], [2.27, 5.68, 35.67], [3.88, 6.54, 34.71], [4.07, 4.68, 33.66], [2.71, 7.02, 33.16], [0.95, 6.43, 32.27], [5.43, 5.4, 31.21]], "largest_force_eV_per_A": 0.069}, "notes_on_the_results": {"warnings": ["The slab of Ba₂ZnO₃ carries a field, by which its levels are put 0.22 eV higher at the interface than in its middle. The values are less sure for that.", "Alone, the slab of Ba₂ZnO₃ has states deep in its gap, as a face that isn't fully reconstructed does. Its bare levels, the dipole and the work may therefore be far from a real surface's, and so may the line-up where the crystals hardly bond.", "The joined cell has rearranged, moving an atom of O in TaO₂ by 1.2 Å, and another search could end elsewhere.", "Alone, the slab of TaO₂ has rearranged, moving an atom of O by 1.3 Å, much as in the joined cell. Its bare levels are that slab's, and the work is measured against it."]}, "run_times": ["structure search with the learned potential PET-MAD and D3 (171 atoms): 292 s on 16 vCPUs (Intel Xeon).", "r²SCAN+rVV10 potentials and edges of a bulk crystal in our DFT code (24 atoms): 14 s on 16 vCPUs (AMD EPYC).", "HSE06 band edges of a bulk crystal in our DFT code (24 atoms): 9 s on 60 vCPUs (AMD EPYC).", "r²SCAN+rVV10 relaxation of a slab in our DFT code, 3 runs (75 to 171 atoms): 138 to 2,368 s each on 16 vCPUs (AMD EPYC).", "r²SCAN+rVV10 single point of a slab in our DFT code (171 atoms): 716 s on 60 vCPUs (Intel Xeon).", "r²SCAN+rVV10 single point of a slab in our DFT code, 2 runs (75 to 96 atoms): 89 to 184 s each on 16 vCPUs (AMD EPYC)."]}